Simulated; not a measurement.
{"series": "Adsorption of fluorinating gases on Si(100)-(2×1), with one NH₂ and one H on each dimer, and every NH₂ on the same side of the row", "what_changes": "the gas", "about": "These values are gathered from the members' own records, and the series may have further members that aren't given here. A pair of members is compared in the methods that have both. The methods disagree on it if two put it in opposite orders, each by more than any stated margin, and it's otherwise too close to tell if one is within that margin. Signs are counted likewise. A percentage is null where the mean size is within the margin. Agreement between methods doesn't show that they're right.", "quantities": [{"quantity": "adsorption energy, in eV", "methods_and_checks": ["Plane-wave PAW DFT, with one adsorbate in a periodic slab's cell. A learned potential proposed the poses, r²SCAN+rVV10 relaxed the best, and the other functionals took its lowest structure, which they relaxed again on metals and left as it was elsewhere, so another form may be lower in them. Each value is for the lowest structure found in which the adsorbate stays whole, counted from the clean slab and the free adsorbate, and is negative for binding. A member that reacted in every start, or in effect in its lowest structure, is missing. Reactions weren't searched for and no barrier was calculated, so a member with no remark on a lower product may be only metastable too. Members can also differ in their cell, as each one's coverage shows, and unlike surfaces in their slab's thickness and in how fully they're ended."], "members": [{"member": "HF", "note": "0.8 per nm²; hydrogen-bonded; its class is unchecked against measurements", "r²SCAN+rVV10": -0.79, "rev-vdW-DF2": -0.76, "RPBE-D3": -0.7, "HSE06-D3": -0.74, "ωB97M-V": -0.69}, {"member": "NF3", "note": "0.8 per nm²; no bond to the surface; the search also met a lower product of a reaction, at -11.21 eV in r²SCAN+rVV10; its class is unchecked against measurements", "r²SCAN+rVV10": -0.18, "rev-vdW-DF2": -0.15, "RPBE-D3": -0.1, "HSE06-D3": -0.13, "ωB97M-V": -0.18}, {"member": "SF6", "note": "0.8 per nm²; no bond to the surface; the search also met a lower product of a reaction, at -3.89 eV in r²SCAN+rVV10; its class is unchecked against measurements", "r²SCAN+rVV10": -0.23, "rev-vdW-DF2": -0.17, "RPBE-D3": -0.18, "HSE06-D3": -0.21, "ωB97M-V": -0.23}, {"member": "ClF3", "note": "0.8 per nm²; Cl bonded to the surface's N at 2.05 Å, hydrogen-bonded; the search also met a lower product of a reaction, at -11.19 eV in r²SCAN+rVV10; its class is unchecked against measurements", "r²SCAN+rVV10": -1.21, "rev-vdW-DF2": -1.34, "RPBE-D3": -1.18, "HSE06-D3": -0.89, "ωB97M-V": -0.65}, {"member": "XeF2", "note": "0.8 per nm²; hydrogen-bonded; the search also met a lower product of a reaction, at -6.95 eV in r²SCAN+rVV10; its class is unchecked against measurements", "r²SCAN+rVV10": -0.34, "rev-vdW-DF2": -0.28, "RPBE-D3": -0.28, "HSE06-D3": -0.34, "ωB97M-V": -0.33}], "agreement": {"margin": 0.05, "all methods": {"on_each_member's_sign": {"agree": 5, "disagree": 0}, "on_each_pair's_order": {"agree": 8, "disagree": 0, "too_close_to_tell": 2}}, "rev-vdW-DF2 against r²SCAN+rVV10": {"on_each_member's_sign": {"agree": 5, "disagree": 0}, "on_each_pair's_order": {"agree": 9, "disagree": 0, "too_close_to_tell": 1}, "mean_difference": 0.01, "mean_absolute_difference_as_percent_of_the_mean_size": 11.3, "mean_absolute_difference_in_changes_between_members_as_percent_of_their_mean_size": 15.6}, "RPBE-D3 against r²SCAN+rVV10": {"on_each_member's_sign": {"agree": 5, "disagree": 0}, "on_each_pair's_order": {"agree": 9, "disagree": 0, "too_close_to_tell": 1}, "mean_difference": 0.062, "mean_absolute_difference_as_percent_of_the_mean_size": 11.3, "mean_absolute_difference_in_changes_between_members_as_percent_of_their_mean_size": 5.7}, "HSE06-D3 against r²SCAN+rVV10": {"on_each_member's_sign": {"agree": 5, "disagree": 0}, "on_each_pair's_order": {"agree": 9, "disagree": 0, "too_close_to_tell": 1}, "mean_difference": 0.088, "mean_absolute_difference_as_percent_of_the_mean_size": 16.0, "mean_absolute_difference_in_changes_between_members_as_percent_of_their_mean_size": 25.6}, "ωB97M-V against r²SCAN+rVV10": {"on_each_member's_sign": {"agree": 5, "disagree": 0}, "on_each_pair's_order": {"agree": 8, "disagree": 0, "too_close_to_tell": 2}, "mean_difference": 0.134, "mean_absolute_difference_as_percent_of_the_mean_size": 24.4, "mean_absolute_difference_in_changes_between_members_as_percent_of_their_mean_size": 46.6}}}]}